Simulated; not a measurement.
{"formula": "Zr3MoRh2", "space_group": "P-3m1", "property": "orbital make-up of the electronic states", "method": {"name": "r²SCAN, with Löwdin's projections of the states", "program": "our DFT code", "known_error": "In our tests on 61 crystals, our DFT code and VASP agreed within 0.05 eV on a centre and 1 point on a share nine times in ten, but another choice of orbitals often changes a share by 10 to 60% of itself, and typically moves a centre by 0.1 eV, or by 0.3 for an early metal's d and 0.7 for a metal's p."}, "notes": ["Our DFT code projects the states on free atoms' orbitals, made orthogonal by Löwdin's method, and our own script averages over energy, so counts and shares are approximate.", "A shell's centre is the mean energy of the middle 80% of its filled states, over all its element's atoms, and its marks are the means around their 10% and 90% points. Its count includes its share of the bonds, so a formally empty shell has one too.", "Energies are from the Fermi level, and states are counted down to −12 eV, or −17 for Zr 4d and Mo 4d. A shell may have gaps between its marks, so its centre is a mean and needn't be a level. Weight in a distant band can pull a mark far out, and the centre too.", "Densities of states are of both spins, and are converged to about 5%, except beside narrow peaks and in dips. Those at the Fermi level are averaged over about 0.1 eV, so beside a steep edge they take in its tail.", "The rest of the states lies in shells that aren't named, such as most elements' outer s, or in no orbital, as between the atoms. Most metals' empty p shells aren't projected on, so their neighbours' counts and shares take in part of that weight."], "values": {"filled_shells": {"Zr 4d": {"electrons_per_atom": 2.9, "centre_eV": -2.54, "lower_mark_eV": -4.3, "upper_mark_eV": -0.8}, "Mo 4d": {"electrons_per_atom": 5.6, "centre_eV": -1.61, "lower_mark_eV": -3.7, "upper_mark_eV": -0.7}, "Rh 4d": {"electrons_per_atom": 8.3, "centre_eV": -3.23, "lower_mark_eV": -4.3, "upper_mark_eV": -1.7}}, "states_at_the_fermi_level_per_eV_per_atom": 0.56, "mean_states_per_eV_per_atom_in_ranges_from_the_fermi_level": {"−1.5 to 0 eV": 0.96, "−0.3 to 0 eV": 0.36, "0 to 0.3 eV": 0.65, "0 to 1.5 eV": 0.9}, "shares_at_the_fermi_level_percent": {"Zr 4d": 42, "Rh 4d": 34, "Mo 4d": 13, "the rest": 11}, "states_at_the_fermi_level_per_eV_per_atom_of_its_element": {"Zr 4d": 0.47, "Mo 4d": 0.42, "Rh 4d": 0.57}}, "structure": {"cell": {"a": 4.66, "c": 11.36}, "sites": [["Zr", "2c", 0, 0, 0.248], ["Zr", "2d", "1/3", "2/3", 0.0831], ["Zr", "2d", "1/3", "2/3", 0.5852], ["Mo", "2d", "1/3", "2/3", 0.8294], ["Rh", "1a", 0, 0, 0], ["Rh", "1b", 0, 0, 0.5], ["Rh", "2d", "1/3", "2/3", 0.3373]], "relaxed_in": "r²SCAN", "starting_structure": "a guess, made by putting other elements into another crystal's structure, and relaxing or resizing it with learned potentials"}, "ground_state": {"method": "r²SCAN", "program": "our DFT code", "energy_above_hull_meV_per_atom": 13, "magnetic_order": "none"}, "notes_on_the_results": {"notes": ["Within 1.5 eV of the Fermi level the density of states, per eV and atom and averaged over about 0.1 eV, is highest (1.60) at −1.20 eV. It stays above half of that from −1.63 to −0.63 eV, which reaches beyond those 1.5 eV. Within 1.5 eV of the Fermi level it is lowest (0.29) at −0.25 eV."]}, "run_times": {"this_property": ["Our DFT code, r²SCAN single point with density of states (12 atoms, 243 k-points, 1,536-point k-mesh for the density of states): 28 s on 16 vCPUs (Intel Xeon)."]}}